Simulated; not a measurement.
{"material": "Pnma PtSi(100) on P6₃mc GaN(10-10)", "family": "metals on semiconductors and insulators", "design": {"substrate": "GaN", "film": "PtSi", "fit": 1}, "method": "One abrupt interface between two stoichiometric slabs in vacuum, at 0 K, with the film strained to the substrate. Indices are on the axes of each space group's standard setting. Each crystal was relaxed beforehand in r²SCAN+rVV10 in VASP. The learned potential PET-MAD ranked its faces and endings, and with D3 chose the arrangement, and but for magnetic metals and some other magnets set the film's thinning and inner displacements and each slab's far face, which DFT holds as they are. r²SCAN+rVV10 in our DFT code (PAW, 480 eV, dipole correction) relaxed up to 6 Å on each side of the interface, and the same atoms of each slab alone, for up to three pairs of endings. The values are those of the pair with the highest work of separation less the cost of its two cuts, which is the potential's less what the bare slabs gain in DFT. Band edges are those of the unstrained bulk crystals in HSE06, plus any spin–orbit shift from r²SCAN in VASP, lined up by the atoms' potentials in each slab's middle, and followed to the interface along any field there.", "check_against_measurements": {"summary": "The barriers were compared with published measurements on 249 pairs, whatever face was measured and with a pair's two barriers related by its measured gap, and were 0.45 eV off for electrons and 0.53 for holes (root mean square), with the largest misses on wide gaps. Their differences between two substrates under one metal beat predicting none, though for electrons only narrowly without the gaps of over 5 eV, but those between two metals on one substrate didn't: they were 0.44 eV off against 0.38, though 70% of those measured at 0.2 eV or more had the right sign. The works were compared with those of 62 pairs, mostly from liquid drops on ceramics or glass and then raised by 28% (the median by which the solid metals' calculated surface energies exceed their liquids' measured surface tensions), and were 0.76 J/m² too high on average, most of all on nitrides, SiC and diamond, and their differences were worse than predicting none (1.04 against 0.54 J/m²). The dipole is unchecked. Where two metals' barriers were calculated to differ by 0.65 eV or more, the measured difference was typically a third of that, so a ranking of metals is the calculation's, and may not hold in real contacts. The 25 electron barriers that were calculated at 0.6 eV or less, with 1.5 eV or more for holes, were 0.5 eV too low on average. About a fifth of the library was added after this comparison: most of its magnets, ordered alloys and semimetals, every crystal of over 24 atoms, and those with Pr, Nd or a noble gas. Eleven electron barriers with those metals, seven of them Cr's, were then 0.77 eV off, or 0.43 without Cr on BN, which was 2.2 eV too low. Three more were stopped unfinished.", "properties": {"electron barrier": {"bar": "missed, with an error in a change of substrate of 0.63 eV, against a bar of 0.40 and 1.31 for predicting no change", "least_change_taken_as_resolved": "0.65 eV"}, "hole barrier": {"bar": "missed, with an error in a change of substrate of 0.80 eV, against a bar of 0.40 and 1.71 for predicting no change", "least_change_taken_as_resolved": "0.8 eV"}}, "failed": {"a barrier's change between two metals on one substrate": "an error of 0.44 eV, against a bar of 0.40 and 0.38 for predicting no change", "work of separation": "an error in a change of 1.04 J/m², against a bar of 0.45 and 0.54 for predicting no change"}}, "known_limit": "Against measurements of liquid metals on crystals with a gap, this method's works of separation did worse than predicting no change. They are those of ideal, clean faces, and can be many times the measured ones, above all on diamond, SiC and nitrides.", "warnings": ["Nothing tests how far the two crystals would react in time, or whether this interface could be grown. Other faces, endings or oxygen contents can give very different values."], "substrate": {"formula": "GaN", "space_group": "P6_3mc", "lattice_lengths_A": [3.182, 3.182, 5.183], "face": "(10-10)", "cells_in_the_ending": 1, "outer_planes_before_relaxing": "GaN, GaN at 0.9 Å, GaN at 2.8 Å", "on_the_relaxed_bare_face": "each element's outermost atom lies at a depth of 0.0 Å for N and 0.2 Å for Ga", "hse06_gap_eV": 3.2, "r2scan_rvv10_gap_without_spin_orbit_coupling_eV": 2.32, "spin_orbit_coupling_included": true, "bare_ionisation_energy_eV": 6.54, "bare_electron_affinity_eV": 3.34}, "film": {"formula": "PtSi", "space_group": "Pnma", "lattice_lengths_A": [5.611, 3.606, 5.932], "face": "(100)", "cells_in_the_ending": 1, "outer_planes_before_relaxing": "Si, Pt₂ at 1.0 Å, Si at 2.0 Å, Si at 2.8 Å", "on_the_relaxed_bare_face": "each element's outermost atom lies at a depth of 0.0 Å for Si and 0.8 Å for Pt", "note": "The lattice lengths are the unstrained crystal's, and the bare levels the strained film's.", "bare_work_function_eV": 5.09}, "fit": "3 cells of PtSi(100) on 4 of GaN(10-10), with [001] along [1-21-3], in 66.0 Å² and 172 atoms; the film is strained by +4.3% and −1.5% in the plane and −1.7% along its normal", "values": {"electron_barrier_eV": 1.3, "hole_barrier_eV": 1.9, "work_of_separation_J_per_m2": 2.23, "shortest_distance_across_A": 1.74, "interface_dipole_eV": 0.45}, "standard_errors": {}, "definitions": {"electron_barrier_eV": "The substrate's conduction edge less the Fermi level.", "hole_barrier_eV": "The Fermi level less the substrate's valence edge.", "work_of_separation_J_per_m2": "The energy to part the interface into two relaxed slabs, with the film still strained.", "shortest_distance_across_A": "The shortest distance between an atom of the substrate and one of the film.", "interface_dipole_eV": "How far joining raises the film's levels against the substrate's, from where a common vacuum level puts them."}, "search": ["the learned potential PET-MAD, with D3's dispersion, relaxed 32 placings, and has a work of separation of 2.25 J/m² for this one", "GaN ends, before relaxing and in one cell of its face, in GaN, GaN at 0.9 Å, GaN at 2.8 Å", "PtSi ends, before relaxing and in one cell of its face, in Si, Pt₂ at 1.0 Å, Si at 2.0 Å, Si at 2.8 Å"], "other_endings": [], "bonding": "shortest distance across 1.74 Å (Si–N, the film's atom first); contacts within 1.17 times their covalent radii and 0.7 Å of both atoms' shortest: Si–N 3.0 per nm² at 1.74–1.77 Å, Si–Ga 1.5 per nm² at 2.29 Å, Pt–N 1.5 per nm² at 2.30 Å, Pt–Ga 4.5 per nm² at 2.53–2.61 Å", "structure": {"cell_A": [[3.182, 5.183, 0.0], [-9.547, 5.183, 0.0], [0.0, 0.0, 46.08]], "symbols": "Ga N Ga N Ga N Ga N Ga N Ga N Ga N Ga N Ga N Ga N Ga N Ga N Ga N Ga N Ga N Ga N Ga N Ga N Ga N Ga N Ga N Ga N Ga N Ga N Ga N Ga N Ga N Ga N Ga N Ga N Ga N Ga N Ga N Ga N Ga N Ga N Ga N Ga N Ga N Ga N Ga N Ga N Ga N Ga N Ga N Ga N Ga N Ga N Ga N Ga N Ga N Ga N Ga N Ga N Ga N Ga N Si Pt Pt Si Si Pt Pt Si Si Pt Pt Si Si Pt Pt Si Si Pt Pt Si Si Pt Pt Si Si Pt Pt Si Si Pt Pt Si Si Pt Pt Si Si Pt Pt Si Si Pt Pt Si Si Pt Pt Si Si Pt Pt Si Si Pt Pt Si Si Pt Pt Si", "substrate_atoms": 112, "positions_from_the_learned_potential_A": [[-6.37, 5.01, 7.39], [-3.18, 8.41, 7.13], [-4.77, 7.79, 7.93], [-4.77, 5.84, 8.0], [-7.96, 5.16, 9.9], [-4.77, 8.41, 9.85], [-6.36, 7.79, 10.76], [-6.37, 5.83, 10.77], [-6.36, 5.18, 12.61], [-3.18, 8.41, 12.61], [-4.77, 7.77, 13.53], [-4.77, 5.82, 13.53], [-7.96, 5.18, 15.36], [-4.77, 8.41, 15.36], [-6.36, 7.77, 16.28], [-6.36, 5.82, 16.28], [-6.36, 5.18, 18.12], [-3.18, 8.41, 18.12], [-4.77, 7.77, 19.04], [-4.77, 5.82, 19.04], [-7.96, 5.18, 20.86], [-4.81, 8.42, 20.88], [-6.39, 7.77, 21.81], [-6.35, 5.82, 21.77], [-6.31, 5.12, 23.55], [-3.24, 8.37, 23.6], [-4.82, 7.73, 24.59], [-4.82, 5.78, 24.61], [-3.18, 5.01, 7.39], [-3.18, 3.22, 7.13], [-4.77, 2.61, 7.93], [-1.59, 5.84, 8.0], [-4.77, 5.16, 9.9], [-4.77, 3.22, 9.85], [-3.18, 7.79, 10.76], [-3.18, 5.83, 10.77], [-3.18, 5.18, 12.61], [-3.18, 3.23, 12.61], [-1.59, 7.77, 13.53], [-1.59, 5.82, 13.53], [-4.77, 5.18, 15.36], [-4.77, 3.23, 15.36], [-3.18, 7.77, 16.28], [-3.18, 5.82, 16.28], [-3.18, 5.18, 18.12], [-3.18, 3.23, 18.12], [-1.59, 7.77, 19.04], [-1.59, 5.82, 19.04], [-4.76, 5.18, 20.85], [-4.79, 3.23, 20.86], [-3.21, 7.76, 21.75], [-3.2, 5.82, 21.79], [-3.2, 5.22, 23.66], [-3.18, 3.29, 23.47], [-1.59, 7.73, 24.32], [-1.61, 5.83, 24.56], [-6.37, 10.2, 7.39], [-6.36, 8.41, 7.13], [1.59, 2.61, 7.93], [-7.96, 5.84, 8.0], [1.59, 5.16, 9.9], [1.59, 3.22, 9.85], [0.0, 2.61, 10.76], [-0.0, 0.65, 10.77], [-6.36, 10.37, 12.61], [-6.36, 8.41, 12.61], [-7.96, 7.77, 13.53], [-7.96, 5.82, 13.53], [1.59, 5.18, 15.36], [1.59, 3.23, 15.36], [0.0, 2.59, 16.28], [0.0, 0.64, 16.28], [-6.36, 10.37, 18.12], [-6.36, 8.41, 18.12], [-7.96, 7.77, 19.04], [-7.96, 5.82, 19.04], [1.59, 5.19, 20.87], [1.59, 3.24, 20.88], [0.02, 2.61, 21.82], [0.01, 0.65, 21.8], [-6.35, 10.32, 23.59], [-6.44, 8.39, 23.69], [1.54, 2.58, 24.73], [-7.89, 5.69, 24.48], [-0.0, 5.01, 7.39], [0.0, 3.22, 7.13], [-1.59, 2.61, 7.93], [1.59, 5.84, 8.0], [-1.59, 5.16, 9.9], [-1.59, 3.22, 9.85], [-3.18, 2.61, 10.76], [-0.0, 5.83, 10.77], [-0.0, 5.18, 12.61], [-0.0, 3.23, 12.61], [-1.59, 2.59, 13.53], [1.59, 5.82, 13.53], [-1.59, 5.18, 15.36], [-1.59, 3.23, 15.36], [-3.18, 2.59, 16.28], [0.0, 5.82, 16.28], [-0.0, 5.18, 18.12], [-0.0, 3.23, 18.12], [-1.59, 2.59, 19.04], [1.59, 5.82, 19.04], [-1.58, 5.19, 20.88], [-1.56, 3.24, 20.86], [-3.16, 2.59, 21.7], [0.01, 5.83, 21.82], [0.03, 5.25, 23.7], [0.07, 3.31, 23.66], [-1.62, 2.89, 24.47], [-1.5, 0.85, 24.47], [-3.41, 8.33, 38.95], [-2.47, 6.33, 38.12], [-5.46, 5.08, 38.03], [-4.47, 3.11, 37.19], [-4.33, 6.54, 36.42], [-1.96, 6.86, 35.32], [-5.49, 4.57, 35.24], [-3.25, 4.91, 34.37], [-3.32, 8.34, 33.54], [-2.44, 6.32, 32.58], [-5.18, 5.11, 32.53], [-4.29, 3.09, 31.56], [-4.32, 6.51, 30.73], [-2.04, 6.87, 29.8], [-5.6, 4.62, 29.6], [-3.29, 4.89, 28.71], [-3.1, 8.29, 27.86], [-2.19, 6.13, 27.0], [-5.23, 5.34, 26.77], [-4.19, 3.21, 26.43], [-0.22, 6.6, 38.95], [0.72, 4.6, 38.12], [-2.28, 3.35, 38.03], [-1.29, 1.38, 37.19], [-1.14, 4.81, 36.42], [1.23, 5.13, 35.32], [-2.31, 2.84, 35.24], [-0.06, 3.18, 34.37], [-0.14, 6.62, 33.54], [0.74, 4.59, 32.58], [-2.0, 3.39, 32.53], [-1.11, 1.36, 31.56], [-1.16, 4.82, 30.79], [1.14, 5.12, 29.91], [-2.51, 2.84, 29.78], [-0.2, 3.15, 28.99], [-0.04, 6.48, 28.01], [0.91, 4.44, 27.22], [-1.9, 3.18, 27.0], [-1.26, 1.03, 26.17], [2.96, 4.88, 38.95], [-5.65, 8.06, 38.12], [0.9, 1.63, 38.03], [-7.65, 4.84, 37.19], [-7.51, 8.27, 36.42], [-5.14, 8.58, 35.32], [-8.67, 6.3, 35.24], [-6.43, 6.63, 34.37], [-6.51, 10.07, 33.54], [-5.62, 8.04, 32.58], [-8.36, 6.84, 32.53], [-7.48, 4.81, 31.56], [-7.45, 8.26, 30.79], [-5.23, 8.57, 29.82], [-8.72, 6.31, 29.85], [-6.48, 6.67, 28.59], [-6.45, 10.03, 28.09], [-5.28, 8.21, 27.01], [0.82, 1.74, 27.11], [-7.61, 5.14, 26.13]], "relaxed_positions_A": [[-6.37, 5.01, 7.39], [-3.18, 8.41, 7.13], [-4.77, 7.79, 7.93], [-4.77, 5.84, 8.0], [-7.96, 5.16, 9.9], [-4.77, 8.41, 9.85], [-6.36, 7.79, 10.76], [-6.37, 5.83, 10.77], [-6.36, 5.18, 12.61], [-3.18, 8.41, 12.61], [-4.77, 7.77, 13.53], [-4.77, 5.82, 13.53], [-7.96, 5.18, 15.36], [-4.77, 8.41, 15.36], [-6.36, 7.77, 16.28], [-6.36, 5.82, 16.28], [-6.36, 5.18, 18.12], [-3.18, 8.41, 18.12], [-4.77, 7.77, 19.04], [-4.77, 5.82, 19.04], [-7.96, 5.18, 20.86], [-4.81, 8.41, 20.88], [-6.39, 7.76, 21.82], [-6.35, 5.82, 21.75], [-6.3, 5.12, 23.54], [-3.25, 8.37, 23.59], [-4.83, 7.73, 24.61], [-4.82, 5.79, 24.57], [-3.18, 5.01, 7.39], [-3.18, 3.22, 7.13], [-4.77, 2.61, 7.93], [-1.59, 5.84, 8.0], [-4.77, 5.16, 9.9], [-4.77, 3.22, 9.85], [-3.18, 7.79, 10.76], [-3.18, 5.83, 10.77], [-3.18, 5.18, 12.61], [-3.18, 3.23, 12.61], [-1.59, 7.77, 13.53], [-1.59, 5.82, 13.53], [-4.77, 5.18, 15.36], [-4.77, 3.23, 15.36], [-3.18, 7.77, 16.28], [-3.18, 5.82, 16.28], [-3.18, 5.18, 18.12], [-3.18, 3.23, 18.12], [-1.59, 7.77, 19.04], [-1.59, 5.82, 19.04], [-4.76, 5.17, 20.86], [-4.79, 3.23, 20.86], [-3.22, 7.75, 21.75], [-3.19, 5.82, 21.79], [-3.2, 5.23, 23.67], [-3.19, 3.29, 23.47], [-1.6, 7.75, 24.35], [-1.62, 5.84, 24.57], [-6.37, 10.2, 7.39], [-6.36, 8.41, 7.13], [1.59, 2.61, 7.93], [-7.96, 5.84, 8.0], [1.59, 5.16, 9.9], [1.59, 3.22, 9.85], [0.0, 2.61, 10.76], [-0.0, 0.65, 10.77], [-6.36, 10.37, 12.61], [-6.36, 8.41, 12.61], [-7.96, 7.77, 13.53], [-7.96, 5.82, 13.53], [1.59, 5.18, 15.36], [1.59, 3.23, 15.36], [0.0, 2.59, 16.28], [0.0, 0.64, 16.28], [-6.36, 10.37, 18.12], [-6.36, 8.41, 18.12], [-7.96, 7.77, 19.04], [-7.96, 5.82, 19.04], [1.59, 5.18, 20.88], [1.59, 3.23, 20.88], [0.02, 2.61, 21.83], [0.01, 0.65, 21.79], [-6.36, 10.32, 23.6], [-6.45, 8.38, 23.69], [1.53, 2.56, 24.73], [-7.89, 5.69, 24.46], [-0.0, 5.01, 7.39], [0.0, 3.22, 7.13], [-1.59, 2.61, 7.93], [1.59, 5.84, 8.0], [-1.59, 5.16, 9.9], [-1.59, 3.22, 9.85], [-3.18, 2.61, 10.76], [-0.0, 5.83, 10.77], [0.0, 5.18, 12.61], [0.0, 3.23, 12.61], [-1.59, 2.59, 13.53], [1.59, 5.82, 13.53], [-1.59, 5.18, 15.36], [-1.59, 3.23, 15.36], [-3.18, 2.59, 16.28], [0.0, 5.82, 16.28], [0.0, 5.18, 18.12], [0.0, 3.23, 18.12], [-1.59, 2.59, 19.04], [1.59, 5.82, 19.04], [-1.58, 5.19, 20.89], [-1.56, 3.23, 20.86], [-3.17, 2.59, 21.71], [0.01, 5.83, 21.82], [0.02, 5.26, 23.72], [0.06, 3.31, 23.67], [-1.63, 2.9, 24.48], [-1.49, 0.86, 24.45], [-3.39, 8.36, 39.0], [-2.45, 6.36, 38.17], [-5.44, 5.11, 38.08], [-4.45, 3.14, 37.23], [-4.31, 6.57, 36.47], [-1.94, 6.88, 35.36], [-5.47, 4.6, 35.28], [-3.23, 4.93, 34.42], [-3.31, 8.37, 33.59], [-2.42, 6.34, 32.62], [-5.16, 5.14, 32.57], [-4.28, 3.11, 31.6], [-4.33, 6.52, 30.76], [-2.08, 6.92, 29.84], [-5.61, 4.62, 29.67], [-3.28, 4.93, 28.7], [-3.08, 8.27, 27.88], [-2.1, 6.12, 26.99], [-5.3, 5.37, 26.78], [-4.24, 3.26, 26.46], [-0.21, 6.63, 39.0], [0.73, 4.63, 38.17], [-2.26, 3.38, 38.08], [-1.27, 1.41, 37.23], [-1.13, 4.84, 36.47], [1.24, 5.16, 35.36], [-2.29, 2.87, 35.28], [-0.05, 3.21, 34.42], [-0.12, 6.64, 33.59], [0.76, 4.62, 32.62], [-1.98, 3.41, 32.57], [-1.09, 1.39, 31.6], [-1.18, 4.87, 30.83], [1.11, 5.15, 29.99], [-2.49, 2.88, 29.82], [-0.2, 3.15, 28.99], [-0.02, 6.51, 28.06], [0.93, 4.48, 27.29], [-1.93, 3.2, 27.01], [-1.25, 1.04, 26.17], [2.98, 4.9, 39.0], [-5.63, 8.09, 38.17], [0.92, 1.65, 38.08], [-7.63, 4.87, 37.23], [-7.49, 8.29, 36.47], [-5.12, 8.61, 35.36], [-8.65, 6.32, 35.28], [-6.41, 6.66, 34.42], [-6.49, 10.1, 33.59], [-5.6, 8.07, 32.62], [-8.34, 6.87, 32.57], [-7.46, 4.84, 31.6], [-7.45, 8.29, 30.83], [-5.23, 8.6, 29.87], [-8.71, 6.33, 29.87], [-6.46, 6.67, 28.64], [-6.42, 10.05, 28.1], [-5.28, 8.21, 27.05], [0.85, 1.77, 27.12], [-7.63, 5.13, 26.12]], "largest_force_eV_per_A": 0.058}, "run_times": ["structure search with the learned potential PET-MAD and D3 (172 atoms): 295 s on 16 vCPUs (AMD EPYC).", "r²SCAN+rVV10 potentials and edges of a bulk crystal in our DFT code (4 atoms): 6 s on 16 vCPUs (Intel Xeon).", "HSE06 band edges of a bulk crystal in our DFT code (4 atoms): 9 s on 16 vCPUs (Intel Xeon).", "r²SCAN+rVV10 relaxation of a slab in our DFT code, 3 runs (60 to 172 atoms): 67 to 1,254 s each on 16 vCPUs (AMD EPYC, Intel Xeon).", "r²SCAN+rVV10 single point of a slab in our DFT code (172 atoms): 928 s on 60 vCPUs (Intel Xeon).", "r²SCAN+rVV10 single point of a slab in our DFT code, 2 runs (60 to 112 atoms): 54 to 115 s each on 16 vCPUs (AMD EPYC)."]}